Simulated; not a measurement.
{"formula": "Na2Si3P3", "space_group": "C2/m", "property": "relaxed structure and formation energy", "method": {"name": "r²SCAN", "program": "dft", "known_error": "On compounds other than oxides and halides in our tests, it missed measured formation enthalpies by 0.06 eV per atom and volumes by 1.6% on average. Its competing phases and elements may have used any of our builds. Put on one zero, their energies agreed within 0.13 meV per atom in nine of ten, but about one magnetic run in fifty ended in another state."}, "notes": ["A learned potential took the relaxation's first steps, and DFT finished it. No distortion of lower symmetry was looked for, except any that an order of spins or orbitals brings, so the crystal may be unstable against one.", "The hull is built from a list of measured and predicted phases of these elements, in the same method. Most of those were relaxed by a learned potential and then loosely by DFT, which in a few left the potential's cell as it was.", "A label such as Na1 counts that element's sites, in the structure's order.", "The formation energy is relative to bcc Na, diamond Si and black P (measured enthalpies usually start from red P or else from white P, which lies higher).", "Our list of phases has no other structure of this formula, so none was compared.", "The gap in r²SCAN is typically 20 to 30% too narrow, by our tests."], "structure": {"cell": {"a": 17.398, "b": 3.526, "c": 11.176, "beta": 93.9}, "sites": [["Na", "4i", 0.148, 0, 0.0408], ["Na", "4i", 0.1679, 0, 0.3578], ["Si", "4i", 0.0076, 0, 0.2182], ["Si", "4i", 0.0433, 0, 0.5854], ["Si", "4i", 0.3308, 0, 0.2384], ["P", "4i", 0.2455, 0, 0.8038], ["P", "4i", 0.3756, 0, 0.4363], ["P", "4i", 0.438, 0, 0.1365]], "relaxed_in": "r²SCAN", "before_relaxation": {"source": "a guess, made by putting other elements into another crystal's structure, and relaxing or resizing it with learned potentials", "space_group": "C2/m", "cell": {"a": 17.411, "b": 3.53, "c": 11.2, "beta": 93.61}, "sites": [["Na", "4i", 0.1466, 0, 0.0464], ["Na", "4i", 0.1673, 0, 0.358], ["Si", "4i", 0.0077, 0, 0.2174], ["Si", "4i", 0.043, 0, 0.5862], ["Si", "4i", 0.3314, 0, 0.2373], ["P", "4i", 0.2446, 0, 0.805], ["P", "4i", 0.3755, 0, 0.435], ["P", "4i", 0.4386, 0, 0.1346]]}}, "values": {"formation_energy_eV_per_atom": -0.385, "energy_above_hull_meV_per_atom": 0, "cohesive_energy_eV_per_atom": 3.67, "band_gap_eV": 1.45, "gap_is_direct": false, "least_direct_gap_eV": 1.65, "density_g_per_cm3": 2.17, "volume_Å3_per_atom": 21.38, "magnetic_order": "none", "dimensions_of_bonding": 3, "is_polar": false, "nearest_neighbours_Å": {"Si–P": 2.24, "Na–P": 2.98}, "neighbours": {"Na1": "5 P (2 at 2.98, 2 at 3.02 and 1 at 3.24 Å) and 1 Si at 3.25 Å", "Na2": "4 P (2 at 3.00 and 2 at 3.03 Å) [NaP₄, all to one side, with angles of 71, 72, 106 and 163°]", "Si1": "2 P at 2.29 Å and 1 Si at 2.42 Å", "Si2": "2 P at 2.28 Å and 2 Si at 2.35 and 2.42 Å", "Si3": "4 P (2 at 2.24, 1 at 2.25 and 1 at 2.29 Å) [SiP₄ tetrahedron, angles 104 to 113°]", "P1": "2 Si at 2.24 Å (104° apart) and 5 Na (2 at 3.00, 2 at 3.02 and 1 at 3.24 Å)", "P2 and P3": "3 Si at 2.25 to 2.29 Å and 2 Na at 2.98 to 3.03 Å"}, "shortest_distances_of_other_pairs_Å": {"Na–Si": 3.1, "Na–Na": 3.53}, "lowest_mixture_of_other_formulas": [{"formula": "Na2SiP2", "space_group": "Ibam", "share_of_atoms": 0.469, "formation_energy_eV_per_atom": -0.525, "structure_is_by_analogy": true}, {"formula": "NaSi2P3", "space_group": "C2", "share_of_atoms": 0.375, "formation_energy_eV_per_atom": -0.37, "structure_is_by_analogy": true}, {"formula": "Si", "share_of_atoms": 0.156}], "energy_above_that_mixture_meV_per_atom": 0}, "notes_on_the_results": {"notes": ["Through its 5 P, Na1 shares edges with 5 Na and 4 Si, and corners with 4 Na (Na–P–Na 112 to 143°) and 4 Si. Through its 4 P, Na2 shares edges with 3 Na and 2 Si, and corners with 4 Na (Na–P–Na 112 to 143°) and 6 Si. Through their 2 P, Si1 and Si2 each share an edge with 1 Na, and corners with 2 Na and 4 Si (Si–P–Si 94 to 103°). Through its 4 P, Si3 shares edges with 4 Na, and corners with 6 Na and 6 Si (Si–P–Si 94 to 104°).", "The relaxed crystal is itself among the listed phases, one built by analogy with a form of Na₂Ge₃P₃.", "No moments survive from a start with parallel spins.", "The band gap is indirect, from a point near k = (1, 0.08, 0) to a point near k = (1, 0.37, 0). The least direct gap lies at the zone-boundary point k = (1, 0, −0.5). Here k is in the reciprocal axes of the conventional cell."]}, "run_times": {"relaxation_and_ground_state": ["The learned potential PET-MAD, first guess at the structure, which DFT may not use (16 atoms): 13 s on 4 vCPUs (AMD EPYC).", "r²SCAN single point (16 atoms, 48 k-points, spin-polarised): 25 s on 4 vCPUs (Intel Xeon).", "r²SCAN single point (16 atoms, 144 k-points): 6 s on 16 vCPUs (Intel Xeon).", "r²SCAN relaxation (16 atoms, 48 k-points, 8 steps): 9 s on 16 vCPUs (Intel Xeon).", "r²SCAN single point with band energies, 3 runs (16 atoms, 48 k-points): from 4 s (bands at 44 k-points) to 11 s (bands at 56 k-points) on 16 vCPUs, summing to 24 s.", "Together these used 13 vCPU-minutes."]}}